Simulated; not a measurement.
{"property": "nucleation of a metal on a surface: a small cluster, flat against heaped", "metal": "Pt", "atoms": 5, "substrate": "bare monoclinic HfO₂(-111)", "series": ["Pt clusters on bare monoclinic HfO₂(-111), by the number of atoms", "Clusters of 5 atoms on bare monoclinic HfO₂(-111), by the metal", "Clusters of 5 Pt atoms, by the substrate"], "slab": "The slab was cut from the bulk crystal, with 3 trilayers, of which the lowest is held. Its back is bare and relaxed. Its cell has 108 atoms.", "method": "Plane-wave PAW DFT, with a dipole correction, a 2×2 k-mesh and 0.03 eV of Gaussian smearing, from which the energies are extrapolated to none. r²SCAN+rVV10 (cutoff 570 eV) chose the structures. PBEsol (510 eV) and rev-vdW-DF2 (510 eV) relaxed those again wherever they give a value, with no wider search. All are on r²SCAN+rVV10's lattice. In the DFT code each final energy had a search for lower electronic states with collinear spins, which doesn't try every magnetic order. There is no spin–orbit, zero-point or thermal term, and no vibrations were calculated. The free atom is in each method's lowest state, which needn't be the real atom's.", "search": "The learned potentials PET-MAD-S v1.6.0 and PET-OMat-S v1.0.0 (with D3) and a third one relaxed 490 random, grown and altered starts, and any that split or came within 4.3 Å of its periodic image was dropped. r²SCAN+rVV10 at 450 eV on a 1×1 k-mesh shifted off Γ began to relax 25 of their low structures, and went on with 7, of which 2 had the full settings. A potential also chose some of the relaxations' steps, but every structure here ends on DFT's own forces (at most 0.06 eV/Å, or 0.08 in the other relaxed methods).", "definitions": "A cluster is heaped if an atom sits on top of others, or stands over 1.2 Å above one and clearly further from the slab, so an upright one counts. Any other is called flat, and can be tilted, puckered or even three-dimensional. Either may be a saddle. One under which a bond of the slab has parted counts apart, as reacted. Reactions, alloying and defects weren't searched for. But for their difference, the energies are of the lower of flat and heaped, and a positive binding is a gain.", "known_errors": "This method missed our own marks against measurements. In r²SCAN+rVV10, dimers' binding on metals had a median error of 47% (0.09 eV; always guessing the measured median gives 34%), too strong in 6 of 14, with the right sign in 10 of 11 changes over 0.1 eV. Lone atoms' binding, nearly all on metals, had a median error of 26% (0.53 eV; always guessing the measured median gives 15%), too strong in 21 of 26, with the right sign in 48 of 62 changes over 0.1 eV. Whether the flat cluster of six is the lower gave the observed wetting in 50 of 59 pairs, and wrongly said 'wets' in 9 and 'does not wet' in 0, while guessing that metals alone are wetted gets 50. No nitride, silica or passivated face was among these. A search of twice the effort from another seed, on 25 random pairs of this sort, ended over 0.1 eV lower for 8 of 129 structures and as much higher for 1 (by at most 1.2 eV, or 11% of that one's binding against free atoms). It found 6 forms that the first hadn't, and missed 3. With a denser mesh (and a metal one layer thicker) or a wider sheet, the binding per atom of 12 clusters of four against free atoms moved by at most 0.09 eV (2%). Heaped less flat moved by at most 0.11 eV (10% of its mean size), but for one case whose new search missed the lowest heap, by 2.0 eV.", "doubts": ["Some of these results are doubtful; see the notes after them."], "note": "Its flat form's atoms differ in height by 0.9 Å, so that form isn't a level layer.", "energies_eV": {"heaped less flat, for the whole cluster (positive if flat is lower)": {"r²SCAN+rVV10": -0.65, "PBEsol": -0.75, "rev-vdW-DF2": -0.65}, "binding per atom, against lone adatoms": {"r²SCAN+rVV10": 1.37, "PBEsol": 1.34, "rev-vdW-DF2": 1.29}, "binding of the last atom, against a lone adatom": {"r²SCAN+rVV10": 1.56, "PBEsol": 1.45, "rev-vdW-DF2": 1.52}, "energy per atom over the bulk metal": {"r²SCAN+rVV10": 1.64, "PBEsol": 1.68, "rev-vdW-DF2": 1.56}, "binding per atom, against free atoms": {"r²SCAN+rVV10": 4.47, "PBEsol": 4.73, "rev-vdW-DF2": 4.34}, "binding against two clusters, of 3 and 2 atoms": {"r²SCAN+rVV10": 1.89, "PBEsol": 2.23, "rev-vdW-DF2": 2.14}}, "agreement_on_the_sign": {"heaped less flat, for the whole cluster (positive if flat is lower)": "all 3 methods agree", "binding per atom, against lone adatoms": "all 3 methods agree"}, "structures_in_r²SCAN+rVV10": {"surface_cell_ang": [[11.87, 0.0], [-4.94, 11.03]], "flat": {"shape": "planar", "raised_atoms": 0, "distances_between_neighbours_ang": [2.45, 2.5, 2.52, 2.52, 2.54, 2.61], "each_atom's_nearest_in_the_slab_ang": ["O 2.00", "Hf 2.84, O 3.02, Hf 3.22", "Hf 2.95, O 3.12, O 3.20", "O 2.09, O 2.20", "O 2.00"], "heights_over_the_clean_slab's_highest_atom_but_H_ang": [1.0, 1.21, 1.61, 0.72, 1.38], "largest_move_of_a_slab_atom_but_H_ang": 0.7, "bader_charge_e": -0.36, "atoms'_Hirshfeld_moments_muB": [0.0, 0.0, 0.0, 0.0, 0.0], "moment_of_the_cell_muB": 0.0, "highest_filled_and_lowest_empty_level_on_the_mesh_from_the_vacuum_eV": [-5.33, -4.69], "binding_within_the_cluster_lifted_off_and_frozen_eV": 13.93, "binding_of_that_frozen_cluster_to_the_slab_eV": 7.76, "distance_to_its_periodic_image_ang": 7.5, "atoms_from_its_middle_ang": ["Pt -1.85 2.24 -0.18", "Pt 0.01 0.65 0.03", "Pt 0.79 -1.71 0.42", "Pt -1.51 -1.30 -0.47", "Pt 2.55 0.12 0.20"], "nearest_slab_atoms_ang": ["O 4.01 0.57 -1.11", "O -1.83 4.00 -1.13", "O -2.39 -3.07 -1.13", "O -2.67 -0.61 -2.20", "Hf -0.67 -0.04 -2.65", "Hf 2.28 1.45 -2.11", "O -1.93 1.75 -2.97", "O 1.37 -0.50 -2.40", "Hf 1.73 -2.50 -2.26", "Hf -0.64 3.34 -2.73", "O -0.37 -2.10 -3.15", "Hf -3.83 1.20 -2.34", "Hf -4.03 -2.28 -2.13", "O 0.50 -4.14 -1.65", "O -4.47 3.26 -1.73", "O 1.20 3.34 -1.67"]}, "heaped": {"shape": "three-dimensional", "raised_atoms": 1, "distances_between_neighbours_ang": [2.5, 2.52, 2.52, 2.56, 2.56, 2.76, 2.77, 2.8], "each_atom's_nearest_in_the_slab_ang": ["O 2.06", "O 2.09", "O 2.14", "O 2.01", "Hf 4.31"], "heights_over_the_clean_slab's_highest_atom_but_H_ang": [1.08, 0.95, 1.26, 1.28, 2.77], "largest_move_of_a_slab_atom_but_H_ang": 0.63, "bader_charge_e": -0.26, "atoms'_Hirshfeld_moments_muB": [-0.3, -0.2, 0.2, 0.3, -0.1], "moment_of_the_cell_muB": 0.0, "highest_filled_and_lowest_empty_level_on_the_mesh_from_the_vacuum_eV": [-4.88, -4.28], "binding_within_the_cluster_lifted_off_and_frozen_eV": 14.82, "binding_of_that_frozen_cluster_to_the_slab_eV": 7.52, "distance_to_its_periodic_image_ang": 8.1, "atoms_from_its_middle_ang": ["Pt 0.00 1.95 -0.39", "Pt 1.90 -0.05 -0.52", "Pt -1.90 -0.09 -0.21", "Pt -0.11 -1.92 -0.18", "Pt 0.11 0.10 1.30"], "nearest_slab_atoms_ang": ["O -0.50 -3.43 -1.45", "O 0.01 3.72 -1.45", "O 3.18 -0.82 -1.98", "O -3.25 -0.67 -1.77", "Hf 0.97 -0.33 -2.90", "Hf -2.03 0.99 -2.67", "O -0.14 1.51 -3.22", "O -0.95 -0.90 -2.89", "Hf -2.12 -2.52 -2.38", "Hf 1.22 3.06 -2.99", "Hf 4.13 1.15 -2.28", "O -2.64 3.03 -2.07", "O 2.33 1.19 -3.59"]}}, "lone_adatom": {"binding_against_the_free_atom_eV": {"r²SCAN+rVV10": 3.1, "PBEsol": 3.4, "rev-vdW-DF2": 3.05}, "in_r²SCAN+rVV10": {"each_atom's_nearest_in_the_slab_ang": ["O 2.10, O 2.28"], "heights_over_the_clean_slab's_highest_atom_but_H_ang": [0.53], "largest_move_of_a_slab_atom_but_H_ang": 0.4, "bader_charge_e": -0.06, "atoms'_Hirshfeld_moments_muB": [0.0], "moment_of_the_cell_muB": 0.0, "highest_filled_and_lowest_empty_level_on_the_mesh_from_the_vacuum_eV": [-5.49, -2.78]}}, "free_atom's_unpaired_electrons": {"r²SCAN+rVV10": 2.0, "PBEsol": 2.0, "rev-vdW-DF2": 2.0, "HSE06+D3(BJ)": 2.0}, "bulk_metal_cohesive_energy_eV": {"r²SCAN+rVV10": 6.11, "PBEsol": 6.41, "rev-vdW-DF2": 5.9}, "clean_slab_in_r²SCAN+rVV10": {"band_edges_from_the_vacuum_on_a_2x2_mesh_through_Gamma_eV": [-6.84, -2.35]}, "other_runs": "Those of the lone adatom, the clean slab and the other references are in this pair's record of two atoms, and each smaller cluster's in its own.", "notes_on_the_results": {"doubts": ["With 1 Pt a reacted structure lies lower in r²SCAN+rVV10, so the intact ones that the energies use are only metastable.", "The program questioned the state or energy of the free atom in PBEsol (fractionally_occupied_shell) and the free atom in rev-vdW-DF2 (fractionally_occupied_shell)."]}, "run_times": ["relaxations with a learned potential, and not DFT, 5 runs (113 atoms): 2 to 29 s each on one shared H100.", "search for a cluster's structures on the learned potential PET-MAD-S v1.6.0 (113 atoms): 612 s on 8 vCPUs (Intel Xeon).", "search for a cluster's structures on the learned potential PET-OMat-S v1.0.0 (113 atoms): 543 s on 8 vCPUs (Intel Xeon).", "r²SCAN+rVV10 points of a first look at a cluster, in the DFT code, 10 runs (113 atoms): 205 to 1,914 s each on 8 vCPUs (AMD EPYC, Intel Xeon).", "r²SCAN+rVV10 points of a first look at a cluster (first steps chosen on PET-MAD-S v1.6.0, corrected to them), in the DFT code, 8 runs (113 atoms): 213 to 2,490 s each on 8 vCPUs (AMD EPYC, Intel Xeon).", "r²SCAN+rVV10 points of a first look at a cluster (first steps chosen on PET-OMat-S v1.0.0, corrected to them), in the DFT code, 7 runs (113 atoms): 203 to 674 s each on 8 vCPUs (AMD EPYC, Intel Xeon).", "r²SCAN+rVV10 points that relax a cluster (first steps chosen on PET-OMat-S v1.0.0, corrected to them), in the DFT code, 4 runs (113 atoms): 171 to 4,599 s each on 8 vCPUs (AMD EPYC, Intel Xeon).", "r²SCAN+rVV10 points that relax a cluster (first steps chosen on PET-MAD-S v1.6.0, corrected to them), in the DFT code, 2 runs (113 atoms): 380 to 542 s each on 8 vCPUs (AMD EPYC, Intel Xeon).", "r²SCAN+rVV10 points that relax a cluster, in the DFT code (113 atoms): 187 s on 8 vCPUs (AMD EPYC).", "r²SCAN+rVV10 points that relax a cluster, with the search for lower states (first steps chosen on PET-OMat-S v1.0.0, corrected to them), in the DFT code, 2 runs (113 atoms): 961 to 4,594 s each on 16 vCPUs (AMD EPYC, Intel Xeon).", "PBEsol points that relax a cluster, with the search for lower states (first steps chosen on PET-OMat-S v1.0.0, corrected to them), in the DFT code, 2 runs (113 atoms): 999 to 3,235 s each on 16 vCPUs (AMD EPYC 9755, Intel Xeon).", "rev-vdW-DF2 points that relax a cluster, with the search for lower states (first steps chosen on PET-OMat-S v1.0.0, corrected to them), in the DFT code, 2 runs (113 atoms): 1,200 to 2,294 s each on 16 vCPUs (Intel Xeon).", "r²SCAN+rVV10 single points of a cluster lifted off its slab, with the search for lower states, in the DFT code, 2 runs (5 atoms): 304 to 710 s each on 8 vCPUs (AMD EPYC, Intel Xeon)."]}